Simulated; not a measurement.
{"title": "Ordered monolayers of R–OH (R = 1H,1H,2H,2H-perfluorodecyl) on bare Cu₂O(111)", "method": "Plane-wave PAW DFT in VASP 6.6.1, at 0 K with no vibrations. rev-vdW-DF2 relaxed the structures, and r²SCAN+rVV10, optB88-vdW and BEEF-vdW are single points on those. The three vdW-DFs use VASP's recommended PAW datasets at 500 eV, and r²SCAN+rVV10 harder ones at 600 eV. The single points have real-space projectors, a dipole correction and on a metal a finer mesh of k-points than the relaxations. Smearing is Gaussian, of 0.15 eV on a metal and otherwise 0.03, and energies are extrapolated to none. At each density, rigid molecules with extended chains were packed from random starts, the learned potential PET-MAD-S with D3 relaxed and varied the best of those, and DFT relaxed the lowest few. The free molecule is the lowest of up to four conformers, with its chain extended. A second search on the potential began from the lowest arrangements of the heads and their protons that it had found with ethyl tails.", "known_errors": "This kind of calculation missed our marks against measured monolayers, each of which was compared at its measured density, or else at the one with the lowest energy per molecule. For 33 layers the change of work function was off by 0.5 to 0.6 eV (69 to 87%, by the functional), mostly too negative, which is about as poor as guessing one value. Only 8 of those were measured from a clean face, and there rev-vdW-DF2 was off by 0.4 eV (56%). The tilts of 22 were off by 23° (109%), mostly too large. The thicknesses of 13 were off by 18%, and the densities of 18 by 19%, both mostly too small. The energies are unchecked. A second, harder search of 55 random layers found a packing over 0.1 eV lower for 3 of them, by up to 0.3 eV (16%). It moved their changes of work function, which depend strongly on the packing, by about 0.14 eV (12%) on average, and by up to 1.6 eV. Finer k-points moved 16 layers' energies by at most 0.02 eV (0.3% on average). The layer is a perfect crystal with at most three molecules in its cell, on a flat face. So small a cell can space the heads unevenly, which overstates a layer's crowding. A real layer has disordered chains, domains and pinholes, and may rebuild the face, as thiolates do on Cu, Ag and Au by binding adatoms. The search started from the stated form of the head, with acidic protons free to move, so another form may be lower. No barrier to forming the layer, or to its falling apart, was calculated. The energies leave out the entropy that a gas loses on binding, and any solvent, so they don't by themselves say which density forms. ", "face": {"name": "bare Cu₂O(111)", "made": "The slab was cut from the bulk crystal, with 4 trilayers, of which the lowest 2 are held. Its back is bare and relaxed. It keeps the lattice constants of r²SCAN+rVV10, and was relaxed again in each layer's own cell.", "reference": "In some cells the clean face takes another form, which in rev-vdW-DF2 lowers its energy by 0.13 eV per nm², and changes its work function by -0.13 eV. The energies and changes of work function all count from that form, whose gain per area and vacuum level are from runs in one such cell.", "caveat": "This is the stoichiometric face, whose singly bonded Cu have sunk sideways, 1.6 Å from their sites, and move easily. A face without them may be more stable, and wasn't tried."}, "molecule": {"formula": "C₁₀H₅F₁₇O", "smiles": "OCCC(F)(F)C(F)(F)C(F)(F)C(F)(F)C(F)(F)C(F)(F)C(F)(F)C(F)(F)F", "R": "1H,1H,2H,2H-perfluorodecyl"}, "equation": "R–OH → RO* + H*", "notation": "* marks what is on the face, and a negative energy is downhill from the clean face and the gas. The H* is on one of the face's anions. A tilt is from the face's normal, and the thickness runs from the clean face's highest atom to each molecule's highest, both other than H, and is averaged over the cell's molecules. The change of work function is that of the vacuum level over the face, against that under the slab. It leaves out band bending.", "layers": [{"molecules_per_nm²": 3.23, "area_per_molecule_Å²": 31.0, "molecules_in_the_cell": 1, "k_points": "3×3", "energy_of_the_equation_per_molecule_eV": {"rev-vdW-DF2": -1.83, "r²SCAN+rVV10": -2.15, "optB88-vdW": -2.41, "BEEF-vdW": -1.81}, "energy_per_area_in_rev-vdW-DF2_eV_per_nm²": -5.9, "change_of_work_function_eV": {"rev-vdW-DF2": -0.39, "r²SCAN+rVV10": -0.42, "optB88-vdW": -0.4, "BEEF-vdW": -0.34}, "tilt_of_each_tail_degrees": [41], "thickness_Å": 11.9, "gauche_bonds_within_the_cell's_tails": 0, "each_molecule's_bonds_to_the_face_Å": ["O–Cu 1.95"], "packings_relaxed_with_the_potential": 174, "DFT's_other_packings_above_it_eV_per_molecule": [0.07, 0.14], "doubts": ["Some of these results are doubtful; see the notes after them."], "notes_on_the_results": {"doubts": ["Protons moved as it relaxed. In each cell the molecules have given none to the face, where by the equation they give 1. The values are of the relaxed structure.", "One of the face's Cu has moved by 1.4 Å under the layer, and the values include that change of the face."]}}, {"molecules_per_nm²": 2.15, "area_per_molecule_Å²": 46.5, "molecules_in_the_cell": 2, "k_points": "1×3", "energy_of_the_equation_per_molecule_eV": {"rev-vdW-DF2": -1.68, "r²SCAN+rVV10": -1.98, "optB88-vdW": -2.17, "BEEF-vdW": -1.59}, "energy_per_area_in_rev-vdW-DF2_eV_per_nm²": -3.6, "change_of_work_function_eV": {"rev-vdW-DF2": -1.0, "r²SCAN+rVV10": -1.02, "optB88-vdW": -1.01, "BEEF-vdW": -0.95}, "tilt_of_each_tail_degrees": [67, 54], "thickness_Å": 8.9, "gauche_bonds_within_the_cell's_tails": 0, "each_molecule's_bonds_to_the_face_Å": ["O–Cu 1.93", "O–Cu 1.94"], "packings_relaxed_with_the_potential": 407, "DFT's_other_packings_above_it_eV_per_molecule": [0.05], "doubts": ["Some of these results are doubtful; see the notes after them."], "notes_on_the_results": {"doubts": ["Protons moved as it relaxed. In each cell the molecules have given none to the face, where by the equation they give 2. The values are of the relaxed structure.", "One of the face's Cu has moved by 1.4 Å under the layer, and the values include that change of the face."]}}, {"molecules_per_nm²": 1.61, "area_per_molecule_Å²": 62.0, "molecules_in_the_cell": 1, "k_points": "2×3", "energy_of_the_equation_per_molecule_eV": {"rev-vdW-DF2": -1.74, "r²SCAN+rVV10": -2.06, "optB88-vdW": -2.24, "BEEF-vdW": -1.61}, "energy_per_area_in_rev-vdW-DF2_eV_per_nm²": -2.8, "change_of_work_function_eV": {"rev-vdW-DF2": -1.03, "r²SCAN+rVV10": -1.06, "optB88-vdW": -1.04, "BEEF-vdW": -1.0}, "tilt_of_each_tail_degrees": [71], "thickness_Å": 7.1, "gauche_bonds_within_the_cell's_tails": 0, "each_molecule's_bonds_to_the_face_Å": ["O–Cu 1.94"], "packings_relaxed_with_the_potential": 223, "DFT's_other_packings_above_it_eV_per_molecule": [0.02, 0.04], "doubts": ["Some of these results are doubtful; see the notes after them."], "notes_on_the_results": {"doubts": ["Protons moved as it relaxed. In each cell the molecules have given none to the face, where by the equation they give 1. The values are of the relaxed structure.", "One of the face's Cu has moved by 1.0 Å under the layer, and the values include that change of the face."]}}], "between_the_densities": {"molecules_per_nm²_with_the_lowest_energy_per_molecule": {"rev-vdW-DF2": 3.23, "r²SCAN+rVV10": 3.23, "optB88-vdW": 3.23, "BEEF-vdW": 3.23}, "one_density_is_within_0.05_eV_of_the_lowest_in_every_method": true, "energy_of_each_added_molecule_eV": {"from 1.61 to 2.15 per nm²": {"rev-vdW-DF2": -1.5, "r²SCAN+rVV10": -1.7, "optB88-vdW": -2.0, "BEEF-vdW": -1.5}, "from 2.15 to 3.23 per nm²": {"rev-vdW-DF2": -2.1, "r²SCAN+rVV10": -2.5, "optB88-vdW": -2.9, "BEEF-vdW": -2.2}}, "note": "An added molecule's energy is a small difference between two layers, which magnifies their errors several times."}, "structure_of_one_layer": {"molecules_per_nm²": 3.23, "cell_Å": [[2.991, -5.181, 0.0], [2.991, 5.181, 0.0], [0.0, 0.0, 42.0]], "atoms_Å": ["O 3.50 1.74 1.00 held", "Cu 0.98 -0.50 2.22 held", "Cu 2.12 2.66 1.72 held", "Cu 1.95 -2.58 1.63 held", "Cu 3.38 0.08 1.69 held", "O 3.50 -1.71 2.11 held", "O 2.84 -4.79 3.47 held", "Cu 3.04 -1.50 3.91 held", "Cu 4.33 1.22 4.16 held", "Cu 1.33 1.23 4.21 held", "Cu 2.77 3.87 4.25 held", "O 2.84 2.11 4.84 held", "O 2.76 -1.35 5.77", "Cu 2.79 2.08 6.68", "Cu 1.28 -0.49 6.52", "Cu 4.26 -0.49 6.52", "Cu 2.77 -3.06 6.54", "O 5.76 0.38 7.24", "O 2.72 2.06 8.53", "Cu 2.53 5.39 9.08", "Cu 4.10 -2.28 8.92", "Cu 4.28 2.96 9.04", "Cu 2.64 0.24 8.92", "O 2.74 -1.38 9.80", "O 4.93 -0.11 10.91", "C 5.77 -0.73 11.92", "C 6.76 0.34 12.41", "C 7.61 -0.22 13.53", "F 8.46 -1.20 13.06", "F 6.80 -0.82 14.48", "C 8.48 0.86 14.26", "F 7.68 1.94 14.53", "F 9.45 1.27 13.37", "C 9.16 0.40 15.59", "F 8.18 0.03 16.47", "F 9.93 -0.69 15.31", "C 10.05 1.48 16.31", "F 11.07 1.82 15.46", "F 9.28 2.57 16.55", "C 10.68 1.00 17.67", "F 9.67 0.64 18.51", "F 11.47 -0.08 17.42", "C 11.55 2.10 18.40", "F 12.57 2.47 17.57", "F 10.77 3.19 18.65", "C 12.17 1.63 19.76", "F 12.99 0.57 19.54", "F 11.17 1.26 20.61", "C 13.01 2.73 20.51", "F 13.53 2.17 21.62", "F 14.03 3.17 19.74", "F 12.24 3.78 20.86", "H 5.12 -1.06 12.74", "H 6.30 -1.60 11.49", "H 6.20 1.21 12.77", "H 7.42 0.65 11.58", "H 4.09 -0.64 10.78"]}, "run_times": ["rev-vdW-DF2 relaxation of a molecule in VASP, with the learned potential PET-MAD-S choosing the steps, 2 runs (33 atoms): 599 to 876 s each on 32 vCPUs (AMD EPYC).", "single points of a molecule in VASP, in rev-vdW-DF2, optB88-vdW, BEEF-vdW (33 atoms): 692 s on 32 vCPUs (AMD EPYC).", "single points of a molecule in VASP, in r²SCAN+rVV10 (33 atoms): 335 s on 32 vCPUs (AMD EPYC).", "search over packings with the learned potential PET-MAD-S and D3, 14 runs (33 to 81 atoms): 125 to 728 s each on 16 vCPUs (AMD EPYC, Intel Xeon).", "rev-vdW-DF2 relaxation in VASP, with the learned potential PET-MAD-S choosing the steps, 11 runs (57 to 138 atoms): 825 to 8,590 s each on 32 vCPUs (AMD EPYC).", "rev-vdW-DF2 relaxation in VASP, with the learned potential PET-MAD-S choosing the steps, 4 runs (24 to 48 atoms): 1,128 to 2,793 s each on 16 vCPUs (AMD EPYC, Intel Xeon).", "single points in VASP, in rev-vdW-DF2, optB88-vdW, BEEF-vdW, 4 runs (57 to 138 atoms): 415 to 3,179 s each on 32 vCPUs (AMD EPYC, Intel Xeon).", "single points in VASP, in r²SCAN+rVV10, 6 runs (24 to 138 atoms): 332 to 2,137 s each on 32 vCPUs (AMD EPYC, Intel Xeon).", "single points in VASP, in rev-vdW-DF2, with spin, 3 runs (57 to 138 atoms): 454 to 1,954 s each on 32 vCPUs (AMD EPYC).", "single points in VASP, in rev-vdW-DF2, optB88-vdW, BEEF-vdW, 2 runs (24 to 48 atoms): 1,032 to 1,817 s each on 16 vCPUs (AMD EPYC).", "search over packings with the learned potential PET-MAD-S and D3, 7 runs (90 to 138 atoms): 643 to 1,227 s each on 32 vCPUs (AMD EPYC, Intel Xeon)."]}